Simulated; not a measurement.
{"series": "Adsorption of the hydrides of C, N, O and F on amorphous Al₂O₃ with 7.2 OH per nm²", "what_changes": "the element", "about": "These values are gathered from the members' own records, and the series may have further members that aren't given here. A pair of members is compared in the methods that have both. The methods disagree on it if two put it in opposite orders, each by more than any stated margin, and it's otherwise too close to tell if one is within that margin. Signs are counted likewise. A percentage is null where the mean size is within the margin. Agreement between methods doesn't show that they're right.", "quantities": [{"quantity": "adsorption energy, in eV", "methods_and_checks": ["Plane-wave PAW DFT, with one adsorbate in a periodic slab's cell. A learned potential proposed the poses, r²SCAN+rVV10 relaxed the best, and the other functionals took its lowest structure, which they relaxed again on metals and left as it was elsewhere, so another form may be lower in them. Each value is for the lowest structure found in which the adsorbate stays whole, counted from the clean slab and the free adsorbate, and is negative for binding. A member that reacted in every start, or in effect in its lowest structure, is missing. Reactions weren't searched for and no barrier was calculated, so a member with no remark on a lower product may be only metastable too. Members can also differ in their cell, as each one's coverage shows, and unlike surfaces in their slab's thickness and in how fully they're ended."], "members": [{"member": "CH4", "note": "0.9 per nm²; no bond to the surface; counted from a metastable form of the clean slab; its class is unchecked against measurements", "r²SCAN+rVV10": -0.22, "rev-vdW-DF2": -0.19, "RPBE-D3": -0.25, "HSE06-D3": -0.24, "ωB97M-V": -0.23}, {"member": "NH3", "note": "0.9 per nm²; N bonded to the surface's Al at 2.04 Å; counted from a metastable form of the clean slab; its class is unchecked against measurements", "r²SCAN+rVV10": -1.23, "rev-vdW-DF2": -1.14, "RPBE-D3": -1.1, "HSE06-D3": -1.18, "ωB97M-V": -1.22}, {"member": "H2O", "note": "0.9 per nm²; O bonded to the surface's Al at 2.18 Å, hydrogen-bonded, reaching below the outermost atoms; counted from a metastable form of the clean slab; its class is unchecked against measurements", "r²SCAN+rVV10": -0.96, "rev-vdW-DF2": -0.81, "RPBE-D3": -0.72, "HSE06-D3": -0.82, "ωB97M-V": -0.94}, {"member": "HF", "note": "0.9 per nm²; hydrogen-bonded; counted from a metastable form of the clean slab; the search also met a lower product of a reaction, at -1.10 eV in r²SCAN+rVV10; its class is unchecked against measurements", "r²SCAN+rVV10": -0.94, "rev-vdW-DF2": -0.89, "RPBE-D3": -0.82, "HSE06-D3": -0.86, "ωB97M-V": -0.8}], "agreement": {"margin": 0.05, "all methods": {"on_each_member's_sign": {"agree": 4, "disagree": 0}, "on_each_pair's_order": {"agree": 5, "disagree": 1}}, "rev-vdW-DF2 against r²SCAN+rVV10": {"on_each_member's_sign": {"agree": 4, "disagree": 0}, "on_each_pair's_order": {"agree": 5, "disagree": 0, "too_close_to_tell": 1}, "mean_difference": 0.08, "mean_absolute_difference_as_percent_of_the_mean_size": 9.6, "mean_absolute_difference_in_changes_between_members_as_percent_of_their_mean_size": 13.1}, "RPBE-D3 against r²SCAN+rVV10": {"on_each_member's_sign": {"agree": 4, "disagree": 0}, "on_each_pair's_order": {"agree": 5, "disagree": 0, "too_close_to_tell": 1}, "mean_difference": 0.115, "mean_absolute_difference_as_percent_of_the_mean_size": 15.5, "mean_absolute_difference_in_changes_between_members_as_percent_of_their_mean_size": 26.9}, "HSE06-D3 against r²SCAN+rVV10": {"on_each_member's_sign": {"agree": 4, "disagree": 0}, "on_each_pair's_order": {"agree": 5, "disagree": 0, "too_close_to_tell": 1}, "mean_difference": 0.0625, "mean_absolute_difference_as_percent_of_the_mean_size": 8.7, "mean_absolute_difference_in_changes_between_members_as_percent_of_their_mean_size": 16.7}, "ωB97M-V against r²SCAN+rVV10": {"on_each_member's_sign": {"agree": 4, "disagree": 0}, "on_each_pair's_order": {"agree": 5, "disagree": 0, "too_close_to_tell": 1}, "mean_difference": 0.04, "mean_absolute_difference_as_percent_of_the_mean_size": 5.4, "mean_absolute_difference_in_changes_between_members_as_percent_of_their_mean_size": 15.1}}}]}